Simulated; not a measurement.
{"formula": "Sr4Ru6O18F", "space_group": "I23", "property": "magnetic ground state among collinear orders", "method": {"name": "r²SCAN", "program": "dft", "known_error": "On oxides and halides that come out as metals without a U in our tests, it told rightly whether a magnet has a net moment or is an antiferromagnet in 25 of 44, and gave moments to 32 of 38 that have no magnetic order. Its competing phases and elements may have used any of our builds. Put on one zero, their energies agreed within 0.13 meV per atom in nine of ten, but about one magnetic run in fifty ended in another state."}, "notes": ["The moments are spins alone, and a site's is that within a sphere whose radius is about 0.4 of its atom's shortest bond. That holds only a third to three quarters of a 4d or 5d ion's spin.", "A label such as O1 counts that element's sites, in the structure's order.", "Without a U, r²SCAN can turn an insulating oxide or halide with moments into a metal.", "r²SCAN can give a metal moments that are too large, or that the real one lacks, and can choose the wrong order."], "caution": "Some of these results are doubtful; see the notes after them.", "values": {"magnetic_order": "antiferromagnetic", "kind_of_order_is_decided_in_this_method": false, "net_moment_μB_per_formula_unit": 0.0, "site_moments_μB": {"Ru": [0.86, -0.86], "O1": [0.09, -0.09], "O2": [0.05, -0.05]}, "list_of_orders": [{"order": "the ground state's order (spins opposed in none of the Ru–Ru pairs at 2.50 Å, all at 3.53 Å and none at 6.61 Å)", "energy_meV_per_magnetic_atom": -100}, {"order": "spins opposed in 1/3 of the Ru–Ru pairs at 2.50 Å, 2/3 at 3.53 Å and 1/3 at 6.61 Å", "energy_meV_per_magnetic_atom": -78}, {"order": "spins opposed in all of the Ru–Ru pairs at 2.50 Å, half at 3.53 Å and all at 6.61 Å", "energy_meV_per_magnetic_atom": -75}, {"order": "spins opposed in 2/3 of the Ru–Ru pairs at 2.50 Å, half at 3.53 Å and 2/3 at 6.61 Å", "energy_meV_per_magnetic_atom": -71}, {"order": "parallel spins (0.4 μB on Ru)", "energy_meV_per_magnetic_atom": 0}]}, "structure": {"cell": {"a": 9.125}, "sites": [["Sr", "8c", 0.1646, 0.1646, 0.1646], ["Ru", "12e", 0.1394, 0.5, 0], ["O", "12d", 0.3353, 0, 0], ["O", "24f", 0.0114, 0.2894, 0.6481], ["F", "2a", 0, 0, 0]], "relaxed_in": "r²SCAN", "starting_structure": "a guess, made by putting other elements into another crystal's structure, and relaxing or resizing it with learned potentials"}, "ground_state": {"method": "r²SCAN", "program": "dft", "energy_above_hull_meV_per_atom": 4}, "notes_on_the_results": {"notes": ["By their coarse meshes of k-points, the list's energies can be several meV off.", "The magnetic order is undecided, since the lowest states are too close to rank with confidence. One of them has a net moment of 1.0 μB per formula unit, and the values are for another. Spins are parallel out to 2.54 Å, and opposed in all of the Ru–Ru pairs at 3.53 Å. The spins form (111) layers 1.2 to 1.5 Å apart, two up and two down.", "This is the lowest state found from 12 collinear starts. The list's distances and energies, per Ru, are from rougher runs with fewer k-points, on the structure relaxed from parallel spins. With the two compared states relaxed and with the full k-points, this state lies 108 meV per Ru below parallel spins. The list leaves out further states, from −70 up.", "The ground state's Fermi level lies about 0.2 eV above a gap of about 0.4 eV, with 2 electrons between them for every 58 atoms.", "The ground state leaves out spin–orbit coupling, which is strong on Ru, and can change or remove the moments, and with them the order and any gap."]}}